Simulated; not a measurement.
{"formula": "V5Mo2", "space_group": "C2/m", "property": "orbital make-up of the electronic states", "method": {"name": "r²SCAN, with Löwdin's projections of the states", "program": "our DFT code", "known_error": "In our tests on 61 crystals, our DFT code and VASP agreed within 0.05 eV on a centre and 1 point on a share nine times in ten, but another choice of orbitals often changes a share by 10 to 60% of itself, and typically moves a centre by 0.1 eV, or by 0.3 for an early metal's d and 0.7 for a metal's p."}, "notes": ["Our DFT code projects the states on free atoms' orbitals, made orthogonal by Löwdin's method, and our own script averages over energy, so counts and shares are approximate.", "A shell's centre is the mean energy of the middle 80% of its filled states, over all its element's atoms, and its marks are the means around their 10% and 90% points. Its count includes its share of the bonds, so a formally empty shell has one too.", "Energies are from the Fermi level, and states are counted down to −17 eV. A shell may have gaps between its marks, so its centre is a mean and needn't be a level. Weight in a distant band can pull a mark far out, and the centre too.", "Densities of states are of both spins, and are converged to about 5%, except beside narrow peaks and in dips. Those at the Fermi level are averaged over about 0.1 eV, so beside a steep edge they take in its tail.", "The rest of the states lies in shells that aren't named, such as most elements' outer s, or in no orbital, as between the atoms. Most metals' empty p shells aren't projected on, so their neighbours' counts and shares take in part of that weight."], "values": {"filled_shells": {"V 3d": {"electrons_per_atom": 3.9, "centre_eV": -1.44, "lower_mark_eV": -3.2, "upper_mark_eV": -0.3}, "Mo 4d": {"electrons_per_atom": 5.5, "centre_eV": -2.21, "lower_mark_eV": -3.7, "upper_mark_eV": -0.7}}, "states_at_the_fermi_level_per_eV_per_atom": 1.14, "mean_states_per_eV_per_atom_in_ranges_from_the_fermi_level": {"−1.5 to 0 eV": 1.5, "−0.3 to 0 eV": 1.42, "0 to 0.3 eV": 0.86, "0 to 1.5 eV": 0.67}, "shares_at_the_fermi_level_percent": {"V 3d": 74, "Mo 4d": 13, "the rest": 14}, "states_at_the_fermi_level_per_eV_per_atom_of_its_element": {"V 3d": 1.18, "Mo 4d": 0.5}}, "structure": {"cell": {"a": 9.118, "b": 4.199, "c": 5.126, "beta": 97.94}, "sites": [["V", "2a", 0, 0, 0], ["V", "4i", 0.1474, 0, 0.5698], ["V", "4i", 0.289, 0, 0.1352], ["Mo", "4i", 0.4273, 0, 0.7111]], "relaxed_in": "r²SCAN", "starting_structure": "a guess, made by putting other elements into another crystal's structure, and relaxing or resizing it with learned potentials"}, "ground_state": {"method": "r²SCAN", "program": "our DFT code", "energy_above_hull_meV_per_atom": 4, "magnetic_order": "none"}, "notes_on_the_results": {"notes": ["Within 1.5 eV of the Fermi level the density of states, per eV and atom and averaged over about 0.1 eV, is highest (1.72) at −0.40 eV. It stays above half of that from −2.08 to +0.18 eV, which reaches beyond those 1.5 eV. Within 1.5 eV of the Fermi level it is lowest (0.52) at +0.50 eV."]}, "run_times": {"this_property": ["Our DFT code, r²SCAN single point with density of states (7 atoms, 567 k-points, 3,757-point k-mesh for the density of states): 29 s on 16 vCPUs (AMD EPYC)."]}}